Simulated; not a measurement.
{"material": "Fm-3m CoSi₂(110) on P2₁/c ZnAs₂(100)", "family": "metals on semiconductors and insulators", "design": {"substrate": "ZnAs2", "film": "CoSi2", "fit": 1}, "method": "One abrupt interface between two stoichiometric slabs in vacuum, at 0 K, with the film strained to the substrate. Indices are on the axes of each space group's standard setting. Each crystal was relaxed beforehand in r²SCAN+rVV10 in VASP. The learned potential PET-MAD ranked its faces and endings, and with D3 chose the arrangement, and but for magnetic metals and some other magnets set the film's thinning and inner displacements and each slab's far face, which DFT holds as they are. r²SCAN+rVV10 in our DFT code (PAW, 480 eV, dipole correction) relaxed up to 6 Å on each side of the interface, and the same atoms of each slab alone, for up to three pairs of endings. The values are those of the pair with the highest work of separation less the cost of its two cuts, which is the potential's less what the bare slabs gain in DFT. Band edges are those of the unstrained bulk crystals in HSE06, plus any spin–orbit shift from r²SCAN in VASP, lined up by the atoms' potentials in each slab's middle, and followed to the interface along any field there.", "check_against_measurements": {"summary": "The barriers were compared with published measurements on 249 pairs, whatever face was measured and with a pair's two barriers related by its measured gap, and were 0.45 eV off for electrons and 0.53 for holes (root mean square), with the largest misses on wide gaps. Their differences between two substrates under one metal beat predicting none, though for electrons only narrowly without the gaps of over 5 eV, but those between two metals on one substrate didn't: they were 0.44 eV off against 0.38, though 70% of those measured at 0.2 eV or more had the right sign. The works were compared with those of 62 pairs, mostly from liquid drops on ceramics or glass and then raised by 28% (the median by which the solid metals' calculated surface energies exceed their liquids' measured surface tensions), and were 0.76 J/m² too high on average, most of all on nitrides, SiC and diamond, and their differences were worse than predicting none (1.04 against 0.54 J/m²). The dipole is unchecked. Where two metals' barriers were calculated to differ by 0.65 eV or more, the measured difference was typically a third of that, so a ranking of metals is the calculation's, and may not hold in real contacts. The 25 electron barriers that were calculated at 0.6 eV or less, with 1.5 eV or more for holes, were 0.5 eV too low on average. About a fifth of the library was added after this comparison: most of its magnets, ordered alloys and semimetals, every crystal of over 24 atoms, and those with Pr, Nd or a noble gas. Eleven electron barriers with those metals, seven of them Cr's, were then 0.77 eV off, or 0.43 without Cr on BN, which was 2.2 eV too low. Three more were stopped unfinished.", "properties": {"electron barrier": {"bar": "missed, with an error in a change of substrate of 0.63 eV, against a bar of 0.40 and 1.31 for predicting no change", "least_change_taken_as_resolved": "0.65 eV"}, "hole barrier": {"bar": "missed, with an error in a change of substrate of 0.80 eV, against a bar of 0.40 and 1.71 for predicting no change", "least_change_taken_as_resolved": "0.8 eV"}}, "failed": {"a barrier's change between two metals on one substrate": "an error of 0.44 eV, against a bar of 0.40 and 0.38 for predicting no change", "work of separation": "an error in a change of 1.04 J/m², against a bar of 0.45 and 0.54 for predicting no change"}}, "known_limit": "Against measurements of liquid metals on crystals with a gap, this method's works of separation did worse than predicting no change. They are those of ideal, clean faces, and can be many times the measured ones, above all on diamond, SiC and nitrides.", "warnings": ["Nothing tests how far the two crystals would react in time, or whether this interface could be grown. Other faces, endings or oxygen contents can give very different values."], "substrate": {"formula": "ZnAs2", "space_group": "P2_1/c", "lattice_lengths_A": [9.262, 7.651, 7.978], "face": "(100)", "cells_in_the_ending": 1, "outer_planes_before_relaxing": "Zn₂As₂, As₄ at 1.3 Å, Zn₂As₂ at 2.8 Å", "on_the_relaxed_bare_face": "each element's outermost atom lies at a depth of 0.0 Å for As and 0.5 Å for Zn", "hse06_gap_eV": 0.88, "r2scan_rvv10_gap_without_spin_orbit_coupling_eV": 0.49, "spin_orbit_coupling_included": true, "bare_ionisation_energy_eV": 4.61, "bare_electron_affinity_eV": 3.73}, "film": {"formula": "CoSi2", "space_group": "Fm-3m", "lattice_lengths_A": [5.308, 5.308, 5.308], "face": "(110)", "cells_in_the_ending": 1, "outer_planes_before_relaxing": "CoSi₂, CoSi₂ at 1.9 Å", "on_the_relaxed_bare_face": "each element's outermost atom lies at a depth of 0.0 Å for Co and 0.1 Å for Si", "note": "The lattice lengths are the unstrained crystal's, and the bare levels the strained film's.", "bare_work_function_eV": 5.03}, "fit": "6 cells of CoSi₂(110) on 2 of ZnAs₂(100), with [1-10] along [010], in 122.1 Å² and 270 atoms; the film is strained by +1.9% and +0.2% in the plane and −0.7% along its normal", "values": {"electron_barrier_eV": 0.56, "hole_barrier_eV": 0.32, "work_of_separation_J_per_m2": 1.25, "shortest_distance_across_A": 2.28, "interface_dipole_eV": 0.74}, "standard_errors": {}, "definitions": {"electron_barrier_eV": "The substrate's conduction edge less the Fermi level.", "hole_barrier_eV": "The Fermi level less the substrate's valence edge.", "work_of_separation_J_per_m2": "The energy to part the interface into two relaxed slabs, with the film still strained.", "shortest_distance_across_A": "The shortest distance between an atom of the substrate and one of the film.", "interface_dipole_eV": "How far joining raises the film's levels against the substrate's, from where a common vacuum level puts them."}, "search": ["the learned potential PET-MAD, with D3's dispersion, relaxed 32 placings, and has a work of separation of 1.22 J/m² for this one", "ZnAs₂ ends, before relaxing and in one cell of its face, in Zn₂As₂, As₄ at 1.3 Å, Zn₂As₂ at 2.8 Å", "CoSi₂ ends, before relaxing and in one cell of its face, in CoSi₂, CoSi₂ at 1.9 Å"], "other_endings": [], "bonding": "shortest distance across 2.28 Å (Co–As, the film's atom first); contacts within 1.17 times their covalent radii and 0.7 Å of both atoms' shortest: Co–As 2.5 per nm² at 2.28–2.43 Å, Co–Zn 2.5 per nm² at 2.41–2.42 Å, Si–As 1.6 per nm² at 2.46 Å, Si–Zn 4.1 per nm² at 2.56–2.72 Å", "structure": {"cell_A": [[7.651, 0.0, 0.0], [0.0, 15.955, 0.0], [0.0, 0.0, 51.84]], "symbols": "Zn Zn As As As As As As Zn Zn As As As As Zn Zn As As As As As As Zn Zn Zn Zn As As As As As As Zn Zn As As As As Zn Zn As As As As As As Zn Zn Zn Zn As As As As As As Zn Zn As As As As Zn Zn As As As As As As Zn Zn Zn Zn As As As As As As Zn Zn As As As As Zn Zn As As As As As As Zn Zn Zn Zn As As As As As As Zn Zn As As As As Zn Zn As As As As As As Zn Zn Zn Zn As As As As As As Zn Zn As As As As Zn Zn As As As As As As Zn Zn Co Si Si Co Si Si Co Si Si Co Si Si Co Si Si Co Si Si Co Si Si Co Si Si Co Si Si Co Si Si Co Si Si Co Si Si Co Si Si Co Si Si Co Si Si Co Si Si Co Si Si Co Si Si Co Si Si Co Si Si Co Si Si Co Si Si Co Si Si Co Si Si Co Si Si Co Si Si Co Si Si Co Si Si Co Si Si Co Si Si Co Si Si Co Si Si Co Si Si Co Si Si Co Si Si Co Si Si Co Si Si Co Si Si Co Si Si Co Si Si Co Si Si Co Si Si", "substrate_atoms": 144, "positions_from_the_learned_potential_A": [[4.9, 4.98, 7.28], [6.58, 0.99, 7.27], [4.22, 0.97, 6.73], [7.25, 4.96, 6.73], [3.85, 2.94, 8.15], [7.62, 6.94, 8.15], [3.89, 7.01, 8.21], [7.59, 3.02, 8.21], [1.9, 6.97, 9.62], [1.92, 2.98, 9.62], [5.69, 3.0, 9.77], [5.79, 6.99, 9.77], [1.95, 4.98, 10.95], [1.87, 0.99, 10.95], [5.75, 1.01, 11.12], [5.72, 4.99, 11.12], [3.74, 1.01, 12.51], [0.09, 5.0, 12.51], [3.77, 4.97, 12.55], [0.06, 0.98, 12.55], [3.25, 6.99, 13.84], [0.57, 3.0, 13.84], [3.05, 2.98, 13.87], [0.77, 6.97, 13.87], [4.6, 6.98, 15.88], [6.88, 2.99, 15.88], [4.4, 2.98, 15.91], [7.08, 6.96, 15.91], [3.88, 4.99, 17.2], [7.59, 1.01, 17.2], [3.91, 0.97, 17.24], [7.57, 4.96, 17.24], [1.91, 0.99, 18.66], [1.92, 4.98, 18.66], [5.7, 4.98, 18.79], [5.77, 0.99, 18.79], [1.95, 6.98, 20.01], [1.88, 2.99, 20.01], [5.74, 2.99, 20.13], [5.73, 6.98, 20.13], [3.74, 3.01, 21.56], [0.09, 7.0, 21.56], [3.77, 6.97, 21.6], [0.06, 2.98, 21.6], [3.25, 1.01, 22.89], [0.57, 5.0, 22.89], [3.05, 4.98, 22.92], [0.77, 0.99, 22.92], [4.6, 1.0, 24.92], [6.88, 4.99, 24.92], [4.4, 4.97, 24.95], [7.08, 0.98, 24.95], [3.88, 6.99, 26.24], [7.59, 3.0, 26.24], [3.91, 2.97, 26.28], [7.57, 6.96, 26.28], [1.91, 2.99, 27.67], [1.9, 6.96, 27.67], [5.7, 6.98, 27.84], [5.77, 3.01, 27.84], [2.06, 1.04, 29.06], [1.71, 4.98, 29.02], [5.66, 5.0, 29.2], [5.84, 1.03, 29.16], [3.6, 5.11, 30.53], [0.17, 1.02, 30.58], [3.93, 1.02, 30.63], [7.58, 4.95, 30.67], [3.49, 3.1, 31.95], [0.22, 7.06, 32.02], [2.79, 6.96, 32.02], [0.5, 2.92, 32.06], [4.9, 12.96, 7.28], [6.58, 8.97, 7.27], [4.22, 8.95, 6.73], [7.25, 12.94, 6.73], [3.85, 10.92, 8.15], [7.62, 14.91, 8.15], [3.89, 14.99, 8.21], [7.59, 11.0, 8.21], [1.9, 14.95, 9.62], [1.92, 10.96, 9.62], [5.69, 10.98, 9.77], [5.79, 14.97, 9.77], [1.95, 12.95, 10.95], [1.87, 8.96, 10.95], [5.75, 8.99, 11.12], [5.72, 12.97, 11.12], [3.74, 8.99, 12.51], [0.09, 12.98, 12.51], [3.77, 12.95, 12.55], [0.06, 8.96, 12.55], [3.25, 14.96, 13.84], [0.57, 10.97, 13.84], [3.05, 10.96, 13.87], [0.77, 14.95, 13.87], [4.6, 14.96, 15.88], [6.88, 10.97, 15.88], [4.4, 10.95, 15.91], [7.08, 14.94, 15.91], [3.88, 12.97, 17.2], [7.59, 8.98, 17.2], [3.91, 8.95, 17.24], [7.57, 12.94, 17.24], [1.91, 8.97, 18.66], [1.92, 12.96, 18.66], [5.7, 12.96, 18.79], [5.77, 8.97, 18.79], [1.95, 14.96, 20.01], [1.88, 10.97, 20.01], [5.74, 10.97, 20.13], [5.73, 14.95, 20.13], [3.74, 10.99, 21.56], [0.09, 14.97, 21.56], [3.77, 14.94, 21.6], [0.06, 10.95, 21.6], [3.25, 8.98, 22.89], [0.57, 12.97, 22.89], [3.05, 12.96, 22.92], [0.77, 8.97, 22.92], [4.6, 8.98, 24.92], [6.88, 12.97, 24.92], [4.4, 12.95, 24.95], [7.08, 8.96, 24.95], [3.88, 14.97, 26.24], [7.59, 10.98, 26.24], [3.91, 10.95, 26.28], [7.57, 14.94, 26.28], [1.91, 10.96, 27.67], [1.94, 14.95, 27.73], [5.72, 14.97, 27.85], [5.77, 10.96, 27.83], [1.83, 8.96, 29.0], [1.98, 12.91, 29.06], [5.86, 12.95, 29.16], [5.64, 8.98, 29.18], [3.9, 12.92, 30.58], [7.62, 9.07, 30.57], [3.64, 8.83, 30.58], [0.14, 12.94, 30.62], [3.45, 10.87, 31.93], [0.85, 14.96, 31.82], [3.34, 14.93, 31.91], [0.54, 11.02, 32.06], [4.24, 14.95, 45.11], [6.15, 13.71, 45.06], [6.15, 10.88, 45.05], [6.15, 12.29, 43.29], [4.24, 10.98, 43.3], [4.24, 13.61, 43.3], [4.24, 14.95, 41.45], [6.15, 13.65, 41.42], [6.15, 10.94, 41.42], [6.15, 12.29, 39.58], [4.24, 10.98, 39.58], [4.24, 13.6, 39.58], [4.23, 14.95, 37.73], [6.16, 13.65, 37.75], [6.15, 10.92, 37.75], [6.16, 12.28, 35.91], [4.27, 10.97, 35.86], [4.26, 13.59, 35.9], [4.25, 14.96, 34.12], [6.14, 13.67, 34.1], [6.24, 11.0, 34.01], [4.24, 9.63, 45.11], [6.15, 8.39, 45.06], [6.15, 5.56, 45.05], [6.15, 6.98, 43.29], [4.24, 5.66, 43.3], [4.24, 8.29, 43.3], [4.24, 9.63, 41.45], [6.15, 8.33, 41.42], [6.15, 5.62, 41.42], [6.15, 6.97, 39.58], [4.24, 5.66, 39.58], [4.24, 8.28, 39.58], [4.24, 9.63, 37.71], [6.15, 8.31, 37.72], [6.15, 5.64, 37.72], [6.12, 6.97, 35.8], [4.25, 5.61, 35.83], [4.25, 8.34, 35.83], [4.3, 9.75, 33.92], [6.15, 8.42, 34.09], [6.14, 5.51, 34.11], [4.24, 4.32, 45.11], [6.15, 3.07, 45.06], [6.15, 0.24, 45.05], [6.15, 1.66, 43.29], [4.24, 0.34, 43.3], [4.24, 2.97, 43.3], [4.24, 4.31, 41.45], [6.15, 3.01, 41.42], [6.15, 0.31, 41.42], [6.15, 1.66, 39.58], [4.24, 0.34, 39.58], [4.24, 2.97, 39.58], [4.24, 4.32, 37.71], [6.15, 3.03, 37.76], [6.16, 0.29, 37.75], [6.16, 1.68, 35.93], [4.26, 0.37, 35.91], [4.27, 2.97, 35.87], [4.3, 4.18, 33.93], [6.23, 2.93, 34.0], [6.14, 0.31, 34.09], [0.41, 14.95, 45.11], [2.32, 13.71, 45.06], [2.33, 10.88, 45.05], [2.33, 12.29, 43.29], [0.42, 10.98, 43.3], [0.41, 13.61, 43.3], [0.41, 14.95, 41.45], [2.33, 13.65, 41.42], [2.33, 10.94, 41.42], [2.33, 12.29, 39.58], [0.41, 10.98, 39.58], [0.41, 13.6, 39.58], [0.42, 14.95, 37.73], [2.33, 13.63, 37.73], [2.33, 10.93, 37.74], [2.33, 12.25, 35.85], [0.39, 10.97, 35.91], [0.4, 13.61, 35.88], [0.38, 14.96, 34.05], [2.34, 13.71, 34.18], [2.26, 10.9, 34.08], [0.41, 9.63, 45.11], [2.32, 8.39, 45.06], [2.33, 5.56, 45.05], [2.33, 6.98, 43.29], [0.42, 5.66, 43.3], [0.41, 8.29, 43.3], [0.41, 9.63, 41.45], [2.33, 8.33, 41.42], [2.33, 5.62, 41.42], [2.33, 6.97, 39.58], [0.41, 5.66, 39.58], [0.41, 8.28, 39.58], [0.41, 9.61, 37.73], [2.33, 8.33, 37.74], [2.33, 5.62, 37.75], [2.36, 6.97, 35.9], [0.42, 5.68, 35.86], [0.42, 8.27, 35.87], [0.43, 9.64, 34.06], [2.39, 8.36, 34.12], [2.39, 5.58, 34.12], [0.41, 4.32, 45.11], [2.32, 3.07, 45.06], [2.33, 0.24, 45.05], [2.33, 1.66, 43.29], [0.42, 0.34, 43.3], [0.41, 2.97, 43.3], [0.41, 4.31, 41.45], [2.33, 3.01, 41.42], [2.33, 0.31, 41.42], [2.33, 1.66, 39.58], [0.41, 0.34, 39.58], [0.41, 2.97, 39.58], [0.41, 4.34, 37.72], [2.32, 3.03, 37.74], [2.33, 0.32, 37.73], [2.33, 1.7, 35.86], [0.4, 0.34, 35.88], [0.39, 2.99, 35.91], [0.42, 4.3, 34.05], [2.25, 3.03, 34.05], [2.34, 0.25, 34.18]], "relaxed_positions_A": [[4.9, 4.98, 7.28], [6.58, 0.99, 7.27], [4.22, 0.97, 6.73], [7.25, 4.96, 6.73], [3.85, 2.94, 8.15], [7.62, 6.94, 8.15], [3.89, 7.01, 8.21], [7.59, 3.02, 8.21], [1.9, 6.97, 9.62], [1.92, 2.98, 9.62], [5.69, 3.0, 9.77], [5.79, 6.99, 9.77], [1.95, 4.98, 10.95], [1.87, 0.99, 10.95], [5.75, 1.01, 11.12], [5.72, 4.99, 11.12], [3.74, 1.01, 12.51], [0.09, 5.0, 12.51], [3.77, 4.97, 12.55], [0.06, 0.98, 12.55], [3.25, 6.99, 13.84], [0.57, 3.0, 13.84], [3.05, 2.98, 13.87], [0.77, 6.97, 13.87], [4.6, 6.98, 15.88], [6.88, 2.99, 15.88], [4.4, 2.98, 15.91], [7.08, 6.96, 15.91], [3.88, 4.99, 17.2], [7.59, 1.01, 17.2], [3.91, 0.97, 17.24], [7.57, 4.96, 17.24], [1.91, 0.99, 18.66], [1.92, 4.98, 18.66], [5.7, 4.98, 18.79], [5.77, 0.99, 18.79], [1.95, 6.98, 20.01], [1.88, 2.99, 20.01], [5.74, 2.99, 20.13], [5.73, 6.98, 20.13], [3.74, 3.01, 21.56], [0.09, 7.0, 21.56], [3.77, 6.97, 21.6], [0.06, 2.98, 21.6], [3.25, 1.01, 22.89], [0.57, 5.0, 22.89], [3.05, 4.98, 22.92], [0.77, 0.99, 22.92], [4.6, 1.0, 24.92], [6.88, 4.99, 24.92], [4.4, 4.97, 24.95], [7.08, 0.98, 24.95], [3.88, 6.99, 26.24], [7.59, 3.0, 26.24], [3.91, 2.97, 26.28], [7.57, 6.96, 26.28], [1.91, 3.01, 27.69], [1.9, 6.96, 27.69], [5.7, 6.98, 27.83], [5.77, 3.02, 27.82], [2.08, 1.05, 29.08], [1.7, 4.99, 29.06], [5.68, 5.0, 29.21], [5.85, 1.02, 29.12], [3.6, 5.08, 30.54], [0.17, 1.02, 30.56], [3.95, 1.0, 30.62], [7.6, 4.97, 30.71], [3.59, 3.08, 31.98], [0.23, 7.07, 32.16], [2.97, 6.96, 32.07], [0.43, 2.91, 32.08], [4.9, 12.96, 7.28], [6.58, 8.97, 7.27], [4.22, 8.95, 6.73], [7.25, 12.94, 6.73], [3.85, 10.92, 8.15], [7.62, 14.91, 8.15], [3.89, 14.99, 8.21], [7.59, 11.0, 8.21], [1.9, 14.95, 9.62], [1.92, 10.96, 9.62], [5.69, 10.98, 9.77], [5.79, 14.97, 9.77], [1.95, 12.95, 10.95], [1.87, 8.96, 10.95], [5.75, 8.99, 11.12], [5.72, 12.97, 11.12], [3.74, 8.99, 12.51], [0.09, 12.98, 12.51], [3.77, 12.95, 12.55], [0.06, 8.96, 12.55], [3.25, 14.96, 13.84], [0.57, 10.97, 13.84], [3.05, 10.96, 13.87], [0.77, 14.95, 13.87], [4.6, 14.96, 15.88], [6.88, 10.97, 15.88], [4.4, 10.95, 15.91], [7.08, 14.94, 15.91], [3.88, 12.97, 17.2], [7.59, 8.98, 17.2], [3.91, 8.95, 17.24], [7.57, 12.94, 17.24], [1.91, 8.97, 18.66], [1.92, 12.96, 18.66], [5.7, 12.96, 18.79], [5.77, 8.97, 18.79], [1.95, 14.96, 20.01], [1.88, 10.97, 20.01], [5.74, 10.97, 20.13], [5.73, 14.95, 20.13], [3.74, 10.99, 21.56], [0.09, 14.97, 21.56], [3.77, 14.94, 21.6], [0.06, 10.95, 21.6], [3.25, 8.98, 22.89], [0.57, 12.97, 22.89], [3.05, 12.96, 22.92], [0.77, 8.97, 22.92], [4.6, 8.98, 24.92], [6.88, 12.97, 24.92], [4.4, 12.95, 24.95], [7.08, 8.96, 24.95], [3.88, 14.97, 26.24], [7.59, 10.98, 26.24], [3.91, 10.95, 26.28], [7.57, 14.94, 26.28], [1.91, 10.94, 27.68], [1.94, 14.95, 27.75], [5.71, 14.96, 27.82], [5.77, 10.95, 27.82], [1.82, 8.95, 29.04], [2.0, 12.9, 29.08], [5.87, 12.95, 29.11], [5.67, 8.97, 29.19], [3.92, 12.95, 30.56], [7.64, 9.04, 30.62], [3.66, 8.86, 30.59], [0.14, 12.95, 30.62], [3.55, 10.88, 31.97], [0.83, 14.97, 31.82], [3.33, 14.93, 31.87], [0.48, 11.03, 32.08], [4.22, 14.96, 45.16], [6.13, 13.71, 45.1], [6.14, 10.88, 45.1], [6.14, 12.3, 43.33], [4.22, 10.98, 43.34], [4.22, 13.61, 43.34], [4.22, 14.95, 41.49], [6.14, 13.65, 41.46], [6.14, 10.95, 41.46], [6.14, 12.29, 39.63], [4.22, 10.98, 39.63], [4.22, 13.61, 39.63], [4.22, 14.95, 37.77], [6.14, 13.64, 37.77], [6.14, 10.94, 37.77], [6.14, 12.27, 35.88], [4.24, 10.95, 35.89], [4.23, 13.6, 35.93], [4.22, 14.97, 34.11], [6.11, 13.71, 34.14], [6.23, 10.93, 34.06], [4.22, 9.64, 45.16], [6.13, 8.4, 45.1], [6.14, 5.56, 45.1], [6.14, 6.98, 43.33], [4.22, 5.66, 43.34], [4.22, 8.3, 43.34], [4.22, 9.64, 41.49], [6.14, 8.33, 41.46], [6.14, 5.63, 41.46], [6.14, 6.98, 39.63], [4.22, 5.67, 39.63], [4.22, 8.29, 39.63], [4.23, 9.65, 37.75], [6.13, 8.31, 37.76], [6.13, 5.64, 37.76], [6.12, 6.98, 35.86], [4.23, 5.62, 35.89], [4.23, 8.33, 35.89], [4.29, 9.7, 33.96], [6.15, 8.37, 34.11], [6.14, 5.56, 34.13], [4.22, 4.32, 45.16], [6.13, 3.08, 45.1], [6.14, 0.24, 45.1], [6.14, 1.66, 43.33], [4.22, 0.34, 43.34], [4.22, 2.98, 43.34], [4.22, 4.32, 41.49], [6.14, 3.01, 41.46], [6.14, 0.31, 41.46], [6.14, 1.66, 39.63], [4.22, 0.35, 39.63], [4.22, 2.97, 39.63], [4.22, 4.31, 37.76], [6.14, 3.03, 37.78], [6.14, 0.3, 37.78], [6.14, 1.69, 35.91], [4.24, 0.36, 35.94], [4.24, 3.0, 35.9], [4.29, 4.24, 33.96], [6.22, 2.99, 34.06], [6.11, 0.29, 34.13], [0.39, 14.96, 45.16], [2.31, 13.71, 45.1], [2.31, 10.88, 45.1], [2.31, 12.3, 43.33], [0.4, 10.98, 43.34], [0.4, 13.61, 43.34], [0.4, 14.95, 41.49], [2.31, 13.65, 41.46], [2.31, 10.95, 41.46], [2.31, 12.29, 39.63], [0.4, 10.98, 39.63], [0.4, 13.61, 39.63], [0.41, 14.95, 37.76], [2.31, 13.63, 37.75], [2.31, 10.94, 37.76], [2.31, 12.25, 35.83], [0.38, 10.94, 35.92], [0.39, 13.62, 35.91], [0.37, 14.97, 34.05], [2.33, 13.73, 34.19], [2.26, 10.88, 34.06], [0.39, 9.64, 45.16], [2.31, 8.4, 45.1], [2.31, 5.56, 45.1], [2.31, 6.98, 43.33], [0.4, 5.66, 43.34], [0.4, 8.3, 43.34], [0.4, 9.64, 41.49], [2.31, 8.33, 41.46], [2.31, 5.63, 41.46], [2.31, 6.98, 39.63], [0.4, 5.67, 39.63], [0.4, 8.29, 39.63], [0.4, 9.63, 37.76], [2.32, 8.33, 37.78], [2.32, 5.62, 37.78], [2.32, 6.97, 35.92], [0.4, 5.66, 35.9], [0.4, 8.28, 35.91], [0.42, 9.61, 34.04], [2.38, 8.35, 34.15], [2.38, 5.59, 34.15], [0.39, 4.32, 45.16], [2.31, 3.08, 45.1], [2.31, 0.24, 45.1], [2.31, 1.66, 43.33], [0.4, 0.34, 43.34], [0.4, 2.98, 43.34], [0.4, 4.32, 41.49], [2.31, 3.01, 41.46], [2.31, 0.31, 41.46], [2.31, 1.66, 39.63], [0.4, 0.35, 39.63], [0.4, 2.97, 39.63], [0.4, 4.33, 37.76], [2.31, 3.01, 37.77], [2.31, 0.32, 37.75], [2.31, 1.71, 35.84], [0.38, 0.34, 35.92], [0.38, 3.01, 35.92], [0.41, 4.33, 34.04], [2.25, 3.06, 34.05], [2.33, 0.24, 34.19]], "largest_force_eV_per_A": 0.043}, "run_times": ["structure search with the learned potential PET-MAD and D3 (270 atoms): 591 s on 16 vCPUs (AMD EPYC).", "r²SCAN+rVV10 potentials and edges of a bulk crystal in our DFT code (24 atoms): 14 s on 16 vCPUs (AMD EPYC).", "HSE06 band edges of a bulk crystal in our DFT code (24 atoms): 10 s on 60 vCPUs (AMD EPYC).", "r²SCAN+rVV10 relaxation of a slab in our DFT code, 3 runs (126 to 270 atoms): 113 to 1,980 s each on 16 vCPUs (AMD EPYC, Intel Xeon).", "r²SCAN+rVV10 single point of a slab in our DFT code (270 atoms): 436 s on 60 vCPUs (AMD EPYC).", "r²SCAN+rVV10 single point of a slab in our DFT code, 2 runs (126 to 144 atoms): 34 to 171 s each on 16 vCPUs (AMD EPYC)."]}